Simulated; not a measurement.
{"property": "wetting of a surface by a metal: the energies of its first pseudomorphic layers", "metal": "Os", "substrate": "bare TiN(111), ending in Ti", "series": ["Whole layers on bare TiN(111), ending in Ti, by the metal", "Whole layers of Os, by the substrate"], "slab": "The slab was cut from the bulk crystal, with 7 atomic layers, of which 4 are Ti. The lowest 3 are held at the bulk's places. A held layer of O covers its back. Its cell has 8 atoms. This slab's lowest state is magnetic in r²SCAN+rVV10, and more weakly so in RPBE, which wasn't checked against a measurement.", "method": "Plane-wave PAW DFT, with a dipole correction, a 16×16 k-mesh and 0.15 eV of Gaussian smearing, from which the energies are extrapolated to none. r²SCAN+rVV10 (cutoff 570 eV) chose the structures. PBEsol (510 eV), rev-vdW-DF2 (510 eV) and RPBE (510 eV) relaxed those again wherever they give a value, with no wider search. All are on r²SCAN+rVV10's lattice. In the DFT code each final energy had a search for lower electronic states with collinear spins, which doesn't try every magnetic order. There is no spin–orbit, zero-point or thermal term, and no vibrations were calculated. The free atom is in each method's lowest state, which needn't be the real atom's.", "search": "Each layer has one atom in the face's smallest cell. It was relaxed from several symmetric places on each of the lowest stacks so far. Each method then relaxed the best again from a shifted start with no symmetry, while the other places may be saddles. The face's smallest cell allows nothing with a longer period, such as a slightly denser or looser layer, a dislocation, a ripple, or an alloy or antiferromagnetic order within a layer, any of which could lie lower. The clean face is unreconstructed too, which favours wetting where the real one reconstructs.", "definitions": "A layer's energy is the best stack's with it less the best without it, for each atom, over the unstrained bulk metal. If the first is negative, a whole layer is lower than large islands on this bare surface, so the metal wets it in equilibrium. If it's positive, this pseudomorphic layer alone doesn't wet.", "known_errors": "This method missed our own mark against measurements. In r²SCAN+rVV10 the first layer's sign gave the observed growth in 29 of 35 pairs, and wrongly said 'wets' in 1 and 'does not wet' in 5, while guessing that metals alone are wetted gets 29. Most of the latter misses are cobalt's. Real growth needn't be in equilibrium, and no nitride or carbide was among those pairs. On twelve of their own faces, metals' layers, which should be zero, were within 0.04 eV of it (about 1% of their cohesive energies). The smallest cell can hold a layer that isn't stable. ", "doubts": ["Some of these results are doubtful; see the notes after them."], "layers'_energies_over_the_bulk_metal_eV": {"layer 1": {"r²SCAN+rVV10": 0.19, "PBEsol": 0.34, "rev-vdW-DF2": 0.15, "RPBE": 0.07}, "layer 2": {"r²SCAN+rVV10": 1.04, "PBEsol": 0.91, "rev-vdW-DF2": 0.84, "RPBE": 0.74}, "layer 3": {"r²SCAN+rVV10": 0.4, "PBEsol": 0.39, "rev-vdW-DF2": 0.32, "RPBE": 0.26}}, "agreement_on_the_sign": {"layer 1": "all 4 methods agree", "layer 2": "all 4 methods agree", "layer 3": "all 4 methods agree"}, "first_layer's_change_of_the_surface_energy_J_per_m2": {"r²SCAN+rVV10": 0.4, "PBEsol": 0.7, "rev-vdW-DF2": 0.3, "RPBE": 0.15}, "first_layer's_binding_against_free_atoms_eV": {"r²SCAN+rVV10": 8.37, "PBEsol": 9.12, "rev-vdW-DF2": 8.57, "RPBE": 7.52}, "free_atom's_unpaired_electrons": {"r²SCAN+rVV10": 4.0, "PBEsol": 4.0, "rev-vdW-DF2": 4.0, "RPBE": 4.0}, "bulk_metal_cohesive_energy_eV": {"r²SCAN+rVV10": 8.56, "PBEsol": 9.46, "rev-vdW-DF2": 8.71, "RPBE": 7.6}, "in_r²SCAN+rVV10": {"surface_cell_ang": [[2.587, -1.494], [0.0, 2.987]], "bulk_metal": "hcp, with a = 2.731 Å and c = 4.309 Å", "principal_strains_of_the_layers_percent": {"against its own hcp (0001)": [9.4, 9.4]}, "clean_slab": {"work_function_eV": 4.57}, "with 1 layer": {"neighbours_beneath_from_the_first_layer_up": ["3 Ti at 2.53 Å, and straight above Ti at a depth of 4.34 Å"], "top_layer's_other_places_over_this_one_eV": {"3 Ti at 2.54 Å, and straight above N at a depth of 3.17 Å": 0.28, "1 Ti at 2.19 Å, and straight above Ti at a depth of 2.19 Å": 1.18}, "bader_charges_from_the_first_layer_up_e": [-0.79], "Hirshfeld_moments_from_the_first_layer_up_muB": [0.0], "top_layer's_d_band_centre_within_-10_to_8_eV_of_the_Fermi_level_eV": -0.97, "work_function_eV": 4.5, "atoms_ang": ["O 0.000 0.000 2.000", "Ti 1.725 0.000 2.950", "N 0.862 1.494 4.170", "Ti 0.000 0.000 5.389", "N 1.725 0.000 6.607", "Ti 0.862 1.494 7.812", "N 0.000 0.000 9.045", "Ti 1.725 0.000 10.300", "Os 3.449 -2.987 12.152"]}, "with 2 layers": {"neighbours_beneath_from_the_first_layer_up": ["3 Ti at 2.76 Å, and straight above Ti at a depth of 4.55 Å", "3 Os at 2.59 Å, and straight above Ti at a depth of 4.09 Å"], "bader_charges_from_the_first_layer_up_e": [-0.56, -0.11], "Hirshfeld_moments_from_the_first_layer_up_muB": [0.0, 0.0], "top_layer's_d_band_centre_within_-10_to_8_eV_of_the_Fermi_level_eV": -1.46, "work_function_eV": 4.82, "atoms_ang": ["O 0.000 0.000 2.000", "Ti 1.725 0.000 2.950", "N 0.862 1.494 4.170", "Ti 0.000 0.000 5.389", "N 1.725 0.000 6.620", "Ti 0.862 1.494 7.844", "N 0.000 0.000 9.070", "Ti 1.724 0.000 10.234", "Os 3.449 -2.987 12.391", "Os 4.312 -4.481 14.326"]}, "with 3 layers": {"neighbours_beneath_from_the_first_layer_up": ["3 Ti at 2.76 Å, and straight above Ti at a depth of 4.54 Å", "3 Os at 2.67 Å, and straight above Ti at a depth of 4.19 Å", "3 Os at 2.59 Å, and straight above Os at a depth of 3.97 Å"], "bader_charges_from_the_first_layer_up_e": [-0.7, 0.13, -0.11], "Hirshfeld_moments_from_the_first_layer_up_muB": [0.0, 0.0, 0.0], "top_layer's_d_band_centre_within_-10_to_8_eV_of_the_Fermi_level_eV": -1.56, "work_function_eV": 4.97, "atoms_ang": ["O 0.000 0.000 2.000", "Ti 1.725 0.000 2.950", "N 0.862 1.494 4.170", "Ti 0.000 0.000 5.389", "N 1.725 0.000 6.617", "Ti 0.862 1.494 7.844", "N 0.000 0.000 9.071", "Ti 1.725 0.000 10.226", "Os 3.449 -2.987 12.382", "Os 4.312 -4.481 14.418", "Os 6.036 -7.468 16.348"]}}, "notes_on_the_results": {"doubts": ["The clean slab is magnetic in r²SCAN+rVV10, PBEsol, rev-vdW-DF2 and RPBE, which may be an artefact, and the energies there include whatever of that magnetism the metal quenches."]}, "run_times": ["r²SCAN+rVV10 relaxation of a clean slab (8 atoms): 151 s on 16 vCPUs (AMD EPYC).", "r²SCAN+rVV10 relaxation of whole layers, with the search for lower states, in the DFT code, 26 runs (9 to 11 atoms): 96 to 1,467 s each on 8 vCPUs (AMD EPYC, Intel Xeon).", "r²SCAN+rVV10 relaxation of whole layers from a shifted start, with no symmetry, in the DFT code, 3 runs (9 to 11 atoms): 99 to 251 s each on 8 vCPUs (AMD EPYC).", "PBEsol relaxation of a clean slab (8 atoms): 11 s on 16 vCPUs (AMD EPYC).", "PBEsol relaxation of whole layers, with the search for lower states, in the DFT code, 3 runs (9 to 11 atoms): 60 to 172 s each on 8 vCPUs (AMD EPYC).", "PBEsol relaxation of whole layers from a shifted start, with no symmetry, in the DFT code, 3 runs (9 to 11 atoms): 55 to 94 s each on 8 vCPUs (AMD EPYC).", "rev-vdW-DF2 relaxation of a clean slab (8 atoms): 10 s on 16 vCPUs (AMD EPYC).", "rev-vdW-DF2 relaxation of whole layers, with the search for lower states, in the DFT code, 3 runs (9 to 11 atoms): 64 to 150 s each on 8 vCPUs (AMD EPYC).", "rev-vdW-DF2 relaxation of whole layers from a shifted start, with no symmetry, in the DFT code, 3 runs (9 to 11 atoms): 52 to 129 s each on 8 vCPUs (AMD EPYC).", "RPBE relaxation of a clean slab (8 atoms): 12 s on 16 vCPUs (AMD EPYC).", "RPBE relaxation of whole layers, with the search for lower states, in the DFT code, 3 runs (9 to 11 atoms): 55 to 151 s each on 8 vCPUs (AMD EPYC).", "RPBE relaxation of whole layers from a shifted start, with no symmetry, in the DFT code, 3 runs (9 to 11 atoms): 56 to 119 s each on 8 vCPUs (AMD EPYC).", "r²SCAN+rVV10 single point of a clean slab, with the search for lower states, in the DFT code (8 atoms): 94 s on 16 vCPUs (AMD EPYC).", "r²SCAN+rVV10 states of a free atom in the DFT code (1 atoms): 363 s on 8 vCPUs (AMD EPYC).", "r²SCAN+rVV10 relaxation of a bulk metal in the DFT code (2 atoms): 18 s on 8 vCPUs (AMD EPYC).", "PBEsol single point of a clean slab, with the search for lower states, in the DFT code (8 atoms): 49 s on 16 vCPUs (AMD EPYC).", "PBEsol states of a free atom in the DFT code (1 atoms): 35 s on 8 vCPUs (AMD EPYC).", "PBEsol relaxation of a bulk metal in the DFT code (2 atoms): 10 s on 8 vCPUs (AMD EPYC).", "rev-vdW-DF2 single point of a clean slab, with the search for lower states, in the DFT code (8 atoms): 74 s on 16 vCPUs (AMD EPYC).", "rev-vdW-DF2 states of a free atom in the DFT code (1 atoms): 53 s on 8 vCPUs (AMD EPYC).", "rev-vdW-DF2 relaxation of a bulk metal in the DFT code (2 atoms): 13 s on 8 vCPUs (AMD EPYC).", "RPBE single point of a clean slab, with the search for lower states, in the DFT code (8 atoms): 52 s on 16 vCPUs (AMD EPYC).", "RPBE states of a free atom in the DFT code (1 atoms): 70 s on 8 vCPUs (AMD EPYC).", "RPBE relaxation of a bulk metal in the DFT code (2 atoms): 11 s on 8 vCPUs (AMD EPYC)."]}